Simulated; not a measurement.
{"material": "P4/mmm FePt(001) on P4₂/mnm MnF₂(100)", "family": "metals on semiconductors and insulators", "design": {"substrate": "MnF2", "film": "FePt", "fit": 1}, "method": "One abrupt interface between two stoichiometric slabs in vacuum, at 0 K, with the film strained to the substrate. Indices are on the axes of each space group's standard setting. Each crystal was relaxed beforehand in r²SCAN+rVV10 in VASP. The learned potential PET-MAD ranked its faces and endings, and with D3 chose the arrangement, and but for magnetic metals and some other magnets set the film's thinning and inner displacements and each slab's far face, which DFT holds as they are. r²SCAN+rVV10 in our DFT code (PAW, 480 eV, dipole correction) relaxed up to 6 Å on each side of the interface, and the same atoms of each slab alone, for up to three pairs of endings. The values are those of the pair with the highest work of separation less the cost of its two cuts, which is the potential's less what the bare slabs gain in DFT. Band edges are those of the unstrained bulk crystals in HSE06, plus any spin–orbit shift from r²SCAN in VASP, lined up by the atoms' potentials in each slab's middle, and followed to the interface along any field there.", "check_against_measurements": {"summary": "The barriers were compared with published measurements on 249 pairs, whatever face was measured and with a pair's two barriers related by its measured gap, and were 0.45 eV off for electrons and 0.53 for holes (root mean square), with the largest misses on wide gaps. Their differences between two substrates under one metal beat predicting none, though for electrons only narrowly without the gaps of over 5 eV, but those between two metals on one substrate didn't: they were 0.44 eV off against 0.38, though 70% of those measured at 0.2 eV or more had the right sign. The works were compared with those of 62 pairs, mostly from liquid drops on ceramics or glass and then raised by 28% (the median by which the solid metals' calculated surface energies exceed their liquids' measured surface tensions), and were 0.76 J/m² too high on average, most of all on nitrides, SiC and diamond, and their differences were worse than predicting none (1.04 against 0.54 J/m²). The dipole is unchecked. Where two metals' barriers were calculated to differ by 0.65 eV or more, the measured difference was typically a third of that, so a ranking of metals is the calculation's, and may not hold in real contacts. The 25 electron barriers that were calculated at 0.6 eV or less, with 1.5 eV or more for holes, were 0.5 eV too low on average. About a fifth of the library was added after this comparison: most of its magnets, ordered alloys and semimetals, every crystal of over 24 atoms, and those with Pr, Nd or a noble gas. Eleven electron barriers with those metals, seven of them Cr's, were then 0.77 eV off, or 0.43 without Cr on BN, which was 2.2 eV too low. Three more were stopped unfinished.", "properties": {"electron barrier": {"bar": "missed, with an error in a change of substrate of 0.63 eV, against a bar of 0.40 and 1.31 for predicting no change", "least_change_taken_as_resolved": "0.65 eV"}, "hole barrier": {"bar": "missed, with an error in a change of substrate of 0.80 eV, against a bar of 0.40 and 1.71 for predicting no change", "least_change_taken_as_resolved": "0.8 eV"}}, "failed": {"a barrier's change between two metals on one substrate": "an error of 0.44 eV, against a bar of 0.40 and 0.38 for predicting no change", "work of separation": "an error in a change of 1.04 J/m², against a bar of 0.45 and 0.54 for predicting no change"}}, "known_limit": "Against measurements of liquid metals on crystals with a gap, this method's works of separation did worse than predicting no change. They are those of ideal, clean faces, and can be many times the measured ones, above all on diamond, SiC and nitrides.", "warnings": ["HSE06 can miss a magnet's gap by over 1 eV. It makes those of iron(III)'s and chromium(III)'s oxides too wide, and those of manganese(II)'s compounds too narrow.", "Only one relative direction of the two magnets' spins was tried.", "Nothing tests how far the two crystals would react in time, or whether this interface could be grown. Other faces, endings or oxygen contents can give very different values."], "substrate": {"formula": "MnF2", "space_group": "P4_2/mnm", "lattice_lengths_A": [4.835, 4.835, 3.29], "face": "(100)", "cells_in_the_ending": 1, "outer_planes_before_relaxing": "F, Mn at 0.9 Å, F at 1.9 Å, F at 2.4 Å", "on_the_relaxed_bare_face": "each element's outermost atom lies at a depth of 0.0 Å for F and 0.9 Å for Mn", "space_group_note": "The group is that without the spins. The cell was relaxed in a magnetic order of lower symmetry.", "hse06_gap_eV": 4.82, "r2scan_rvv10_gap_without_spin_orbit_coupling_eV": 2.88, "spin_orbit_coupling_included": false, "bare_ionisation_energy_eV": 7.56, "bare_electron_affinity_eV": 2.74}, "film": {"formula": "FePt", "space_group": "P4/mmm", "lattice_lengths_A": [2.727, 2.727, 3.709], "face": "(001)", "cells_in_the_ending": 1, "outer_planes_before_relaxing": "Fe, Pt at 1.9 Å", "on_the_relaxed_bare_face": "each element's outermost atom lies at a depth of 0.0 Å for Fe and 1.9 Å for Pt", "note": "The lattice lengths are the unstrained crystal's, and the bare levels the strained film's.", "bare_work_function_eV": 4.6}, "fit": "11 cells of FePt(001) on 5 of MnF₂(100), with [210] along [01-1], in 79.5 Å² and 208 atoms; the film is strained by +1.4% and −4.1% in the plane and +1.5% along its normal", "values": {"electron_barrier_eV": 2.08, "hole_barrier_eV": 2.74, "work_of_separation_J_per_m2": 1.19, "shortest_distance_across_A": 1.99, "interface_dipole_eV": -0.22}, "standard_errors": {}, "definitions": {"electron_barrier_eV": "The substrate's conduction edge less the Fermi level.", "hole_barrier_eV": "The Fermi level less the substrate's valence edge.", "work_of_separation_J_per_m2": "The energy to part the interface into two relaxed slabs, with the film still strained.", "shortest_distance_across_A": "The shortest distance between an atom of the substrate and one of the film.", "interface_dipole_eV": "How far joining raises the film's levels against the substrate's, from where a common vacuum level puts them."}, "search": ["the learned potential PET-MAD, with D3's dispersion, relaxed 32 placings of 2 pairs of endings, and has a work of separation of 1.58 J/m² for this one", "MnF₂ ends, before relaxing and in one cell of its face, in F, Mn at 0.9 Å, F at 1.9 Å, F at 2.4 Å", "FePt ends, before relaxing and in one cell of its face, in Fe, Pt at 1.9 Å", "the potential has no spin, and was given Zn in place of Mn and Cr in place of Fe", "in the search, magnetic MnF₂ kept its bulk's structure throughout", "in the search, ferromagnetic FePt kept its bulk's structure throughout"], "other_endings": ["in the same DFT with FePt ending in Pt, Fe at 1.9 Å, which ranks 0.51 J/m² behind: electron barrier 3.24 eV, hole barrier 1.58 eV, dipole −0.81 eV and work of separation 0.60 J/m², with a bare work function of 5.17 eV for FePt and Pt–F nearest across (its joined cell's furthest atom, of F, moved 0.63 Å)"], "bonding": "shortest distance across 1.99 Å (Fe–F, the film's atom first); contacts within 1.17 times their covalent radii and 0.7 Å of both atoms' shortest: Fe–F 6.3 per nm² at 1.99–2.21 Å, Fe–Mn 7.5 per nm² at 2.75–2.90 Å", "magnetism": ["bulk MnF₂ is antiferromagnetic, with 4.6 µB on Mn, which came lowest from 7 collinear starts in VASP's r²SCAN before it was relaxed, by 15 meV for each magnetic atom; longer and non-collinear orders weren't tried, and the real crystal's may differ", "in our DFT code's spheres, which differ from VASP's, its magnetic atoms nearest the interface have 4.1 µB on Mn, against 4.1 µB on Mn at the bare face; inside the slab they have 4.2 µB on Mn", "MnF₂'s cells are counted as magnetic ones, and its slab's moments needn't cancel", "with spins started as in the bulk, the joined cell has 154.8 µB, and its parts 155.6"], "moments_of_the_structures_atoms_bohr_magnetons": [-0.07, -4.18, -0.02, 0.02, 4.2, 0.03, -0.03, -4.2, -0.03, 0.03, 4.2, 0.03, -0.03, -4.2, -0.03, 0.03, 4.2, 0.03, -0.03, -4.19, -0.03, 0.04, 4.1, 0.1, -0.07, -4.18, -0.02, 0.02, 4.2, 0.03, -0.03, -4.2, -0.03, 0.03, 4.2, 0.03, -0.03, -4.2, -0.03, 0.03, 4.2, 0.03, -0.03, -4.19, -0.03, 0.03, 4.06, 0.1, -0.07, -4.18, -0.02, 0.02, 4.2, 0.03, -0.03, -4.2, -0.03, 0.03, 4.2, 0.03, -0.03, -4.2, -0.03, 0.03, 4.2, 0.03, -0.03, -4.18, -0.03, 0.04, 4.08, 0.1, -0.07, -4.18, -0.02, 0.02, 4.2, 0.03, -0.03, -4.2, -0.03, 0.03, 4.2, 0.03, -0.03, -4.2, -0.03, 0.03, 4.2, 0.03, -0.03, -4.22, -0.03, 0.03, 4.08, 0.09, -0.07, -4.18, -0.02, 0.02, 4.2, 0.03, -0.03, -4.2, -0.03, 0.03, 4.2, 0.03, -0.03, -4.2, -0.03, 0.03, 4.19, 0.03, -0.03, -4.21, -0.02, 0.03, 4.09, 0.1, 0.31, 3.32, 0.38, 3.24, 0.39, 3.23, 0.38, 3.23, 0.31, 3.32, 0.39, 3.24, 0.39, 3.24, 0.38, 3.19, 0.31, 3.32, 0.39, 3.25, 0.38, 3.23, 0.39, 3.23, 0.31, 3.32, 0.39, 3.25, 0.38, 3.24, 0.4, 3.15, 0.31, 3.32, 0.39, 3.25, 0.39, 3.24, 0.4, 3.11, 0.32, 3.32, 0.38, 3.25, 0.39, 3.26, 0.36, 3.1, 0.32, 3.32, 0.38, 3.25, 0.39, 3.24, 0.38, 3.11, 0.31, 3.32, 0.38, 3.25, 0.38, 3.24, 0.37, 3.12, 0.31, 3.32, 0.39, 3.25, 0.39, 3.24, 0.42, 3.13, 0.31, 3.32, 0.39, 3.25, 0.39, 3.24, 0.42, 3.2, 0.32, 3.32, 0.38, 3.25, 0.39, 3.26, 0.41, 3.12], "structure": {"cell_A": [[3.29, 4.835, 0.0], [-9.869, 9.671, 0.0], [0.0, 0.0, 48.0]], "symbols": "F Mn F F Mn F F Mn F F Mn F F Mn F F Mn F F Mn F F Mn F F Mn F F Mn F F Mn F F Mn F F Mn F F Mn F F Mn F F Mn F F Mn F F Mn F F Mn F F Mn F F Mn F F Mn F F Mn F F Mn F F Mn F F Mn F F Mn F F Mn F F Mn F F Mn F F Mn F F Mn F F Mn F F Mn F F Mn F F Mn F F Mn F F Mn F F Mn F F Mn F Pt Fe Pt Fe Pt Fe Pt Fe Pt Fe Pt Fe Pt Fe Pt Fe Pt Fe Pt Fe Pt Fe Pt Fe Pt Fe Pt Fe Pt Fe Pt Fe Pt Fe Pt Fe Pt Fe Pt Fe Pt Fe Pt Fe Pt Fe Pt Fe Pt Fe Pt Fe Pt Fe Pt Fe Pt Fe Pt Fe Pt Fe Pt Fe Pt Fe Pt Fe Pt Fe Pt Fe Pt Fe Pt Fe Pt Fe Pt Fe Pt Fe Pt Fe Pt Fe Pt Fe", "substrate_atoms": 120, "positions_from_the_learned_potential_A": [[-6.58, 11.14, 7.19], [-4.93, 12.09, 8.14], [-6.58, 13.04, 9.09], [-4.93, 10.62, 9.61], [-6.58, 14.51, 10.56], [-8.22, 8.72, 11.51], [-6.58, 11.14, 12.03], [-4.93, 12.09, 12.98], [-6.58, 13.04, 13.93], [-4.93, 10.62, 14.45], [-6.58, 14.51, 15.4], [-8.22, 8.72, 16.34], [-6.58, 11.14, 16.87], [-4.93, 12.09, 17.81], [-6.58, 13.04, 18.76], [-4.93, 10.62, 19.28], [-6.58, 14.51, 20.23], [-8.22, 8.72, 21.18], [-6.58, 11.14, 21.7], [-4.93, 12.09, 22.65], [-6.58, 13.04, 23.6], [-4.93, 10.62, 24.12], [-6.58, 9.67, 25.07], [-8.22, 8.72, 26.01], [-3.29, 6.31, 7.19], [-1.64, 7.25, 8.14], [-3.29, 8.2, 9.09], [-1.64, 5.78, 9.61], [-3.29, 9.67, 10.56], [-1.64, 8.72, 11.51], [-3.29, 6.31, 12.03], [-1.64, 7.25, 12.98], [-3.29, 8.2, 13.93], [-1.64, 5.78, 14.45], [-3.29, 9.67, 15.4], [-1.64, 8.72, 16.34], [-3.29, 6.31, 16.87], [-1.64, 7.25, 17.81], [-3.29, 8.2, 18.76], [-1.64, 5.78, 19.28], [-3.29, 9.67, 20.23], [-1.64, 8.72, 21.18], [-3.29, 6.31, 21.7], [-1.64, 7.25, 22.65], [-3.29, 8.2, 23.6], [-1.64, 5.78, 24.12], [-3.29, 4.84, 25.07], [-1.64, 8.72, 26.01], [-3.29, 11.14, 7.19], [-4.93, 7.25, 8.14], [-6.58, 8.2, 9.09], [-4.93, 5.78, 9.61], [-6.58, 9.67, 10.56], [-4.93, 8.72, 11.51], [-3.29, 11.14, 12.03], [-4.93, 7.25, 12.98], [-6.58, 8.2, 13.93], [-4.93, 5.78, 14.45], [-6.58, 9.67, 15.4], [-4.93, 8.72, 16.34], [-3.29, 11.14, 16.87], [-4.93, 7.25, 17.81], [-6.58, 8.2, 18.76], [-4.93, 5.78, 19.28], [-6.58, 9.67, 20.23], [-4.93, 8.72, 21.18], [-3.29, 11.14, 21.7], [-4.93, 7.25, 22.65], [-6.58, 8.2, 23.6], [-4.93, 5.78, 24.12], [-3.29, 9.67, 25.07], [-4.93, 8.72, 26.01], [-0.0, 1.47, 7.19], [1.64, 2.42, 8.14], [0.0, 3.37, 9.09], [-8.22, 10.62, 9.61], [-0.0, 4.84, 10.56], [1.64, 3.89, 11.51], [0.0, 1.47, 12.03], [1.64, 2.42, 12.98], [0.0, 3.37, 13.93], [-8.22, 10.62, 14.45], [-0.0, 4.84, 15.4], [1.64, 3.89, 16.34], [0.0, 1.47, 16.87], [1.64, 2.42, 17.81], [0.0, 3.37, 18.76], [-8.22, 10.62, 19.28], [0.0, 4.84, 20.23], [1.64, 3.89, 21.18], [-0.0, 1.47, 21.7], [1.64, 2.42, 22.65], [-0.0, 3.37, 23.6], [-8.22, 10.62, 24.12], [0.0, 0.0, 25.07], [1.64, 3.89, 26.01], [-0.0, 6.31, 7.19], [-1.64, 2.42, 8.14], [-3.29, 3.37, 9.09], [1.64, 5.78, 9.61], [-3.29, 4.84, 10.56], [-1.64, 3.89, 11.51], [-0.0, 6.31, 12.03], [-1.64, 2.42, 12.98], [-3.29, 3.37, 13.93], [1.64, 5.78, 14.45], [-3.29, 4.84, 15.4], [-1.64, 3.89, 16.34], [-0.0, 6.31, 16.87], [-1.64, 2.42, 17.81], [-3.29, 3.37, 18.76], [1.64, 5.78, 19.28], [-3.29, 4.84, 20.23], [-1.64, 3.89, 21.18], [-0.0, 6.31, 21.7], [-1.64, 2.42, 22.65], [-3.29, 3.37, 23.6], [1.64, 5.78, 24.12], [0.0, 4.84, 25.07], [-1.64, 3.89, 26.01], [-6.08, 9.14, 40.81], [-4.58, 10.24, 38.92], [-6.08, 9.14, 37.04], [-4.58, 10.24, 35.16], [-6.08, 9.14, 33.28], [-4.58, 10.24, 31.39], [-6.08, 9.14, 29.51], [-4.58, 10.24, 27.63], [-8.77, 9.58, 40.81], [-7.27, 10.68, 38.92], [-8.77, 9.58, 37.04], [-7.27, 10.68, 35.16], [-8.77, 9.58, 33.28], [-7.27, 10.68, 31.39], [-8.77, 9.58, 29.51], [-7.27, 10.68, 27.63], [-3.69, 6.06, 40.81], [-2.19, 7.16, 38.92], [-3.69, 6.06, 37.04], [-2.19, 7.16, 35.16], [-3.69, 6.06, 33.28], [-2.19, 7.16, 31.39], [-3.69, 6.06, 29.51], [-2.19, 7.16, 27.63], [-6.38, 6.5, 40.81], [-4.88, 7.6, 38.92], [-6.38, 6.5, 37.04], [-4.88, 7.6, 35.16], [-6.38, 6.5, 33.28], [-4.88, 7.6, 31.39], [-6.38, 6.5, 29.51], [-4.88, 7.6, 27.63], [-5.78, 11.77, 40.81], [-7.57, 8.04, 38.92], [-5.78, 11.77, 37.04], [-7.57, 8.04, 35.16], [-5.78, 11.77, 33.28], [-7.57, 8.04, 31.39], [-5.78, 11.77, 29.51], [-7.57, 8.04, 27.63], [-1.29, 2.98, 40.81], [0.2, 4.08, 38.92], [-1.29, 2.98, 37.04], [0.2, 4.08, 35.16], [-1.29, 2.98, 33.28], [0.2, 4.08, 31.39], [-1.29, 2.98, 29.51], [0.2, 4.08, 27.63], [-0.7, 8.26, 40.81], [-2.49, 4.52, 38.92], [-0.7, 8.26, 37.04], [-2.49, 4.52, 35.16], [-0.7, 8.26, 33.28], [-2.49, 4.52, 31.39], [-0.7, 8.26, 29.51], [-2.49, 4.52, 27.63], [-3.39, 8.7, 40.81], [-1.89, 9.8, 38.92], [-3.39, 8.7, 37.04], [-1.89, 9.8, 35.16], [-3.39, 8.7, 33.28], [-1.89, 9.8, 31.39], [-3.39, 8.7, 29.51], [-1.89, 9.8, 27.63], [1.7, 5.18, 40.81], [-0.1, 1.44, 38.92], [1.7, 5.18, 37.04], [-0.1, 1.44, 35.16], [1.7, 5.18, 33.28], [-0.1, 1.44, 31.39], [1.7, 5.18, 29.51], [-0.1, 1.44, 27.63], [-0.99, 5.62, 40.81], [0.5, 6.72, 38.92], [-0.99, 5.62, 37.04], [0.5, 6.72, 35.16], [-0.99, 5.62, 33.28], [0.5, 6.72, 31.39], [-0.99, 5.62, 29.51], [0.5, 6.72, 27.63], [1.4, 2.54, 40.81], [-6.98, 13.31, 38.92], [1.4, 2.54, 37.04], [-6.98, 13.31, 35.16], [1.4, 2.54, 33.28], [-6.98, 13.31, 31.39], [1.4, 2.54, 29.51], [-6.98, 13.31, 27.63]], "relaxed_positions_A": [[-6.58, 11.14, 7.19], [-4.93, 12.09, 8.14], [-6.58, 13.04, 9.09], [-4.93, 10.62, 9.61], [-6.58, 14.51, 10.56], [-8.22, 8.72, 11.51], [-6.58, 11.14, 12.03], [-4.93, 12.09, 12.98], [-6.58, 13.04, 13.93], [-4.93, 10.62, 14.45], [-6.58, 14.51, 15.4], [-8.22, 8.72, 16.34], [-6.58, 11.14, 16.87], [-4.93, 12.09, 17.81], [-6.58, 13.04, 18.76], [-4.93, 10.62, 19.28], [-6.58, 14.51, 20.23], [-8.23, 8.7, 21.15], [-6.59, 11.12, 21.75], [-4.94, 12.13, 22.66], [-6.58, 13.1, 23.57], [-4.92, 10.62, 24.13], [-6.53, 9.67, 25.04], [-8.03, 8.28, 25.62], [-3.29, 6.31, 7.19], [-1.64, 7.25, 8.14], [-3.29, 8.2, 9.09], [-1.64, 5.78, 9.61], [-3.29, 9.67, 10.56], [-1.64, 8.72, 11.51], [-3.29, 6.31, 12.03], [-1.64, 7.25, 12.98], [-3.29, 8.2, 13.93], [-1.64, 5.78, 14.45], [-3.29, 9.67, 15.4], [-1.64, 8.72, 16.34], [-3.29, 6.31, 16.87], [-1.64, 7.25, 17.81], [-3.29, 8.2, 18.76], [-1.64, 5.78, 19.28], [-3.29, 9.67, 20.23], [-1.64, 8.68, 21.13], [-3.29, 6.25, 21.74], [-1.64, 7.25, 22.62], [-3.29, 8.28, 23.45], [-1.67, 5.82, 24.16], [-3.34, 4.86, 25.02], [-1.84, 8.29, 25.79], [-3.29, 11.14, 7.19], [-4.93, 7.25, 8.14], [-6.58, 8.2, 9.09], [-4.93, 5.78, 9.61], [-6.58, 9.67, 10.56], [-4.93, 8.72, 11.51], [-3.29, 11.14, 12.03], [-4.93, 7.25, 12.98], [-6.58, 8.2, 13.93], [-4.93, 5.78, 14.45], [-6.58, 9.67, 15.4], [-4.93, 8.72, 16.34], [-3.29, 11.14, 16.87], [-4.93, 7.25, 17.81], [-6.58, 8.2, 18.76], [-4.93, 5.78, 19.28], [-6.58, 9.67, 20.23], [-4.93, 8.67, 21.1], [-3.31, 11.1, 21.74], [-4.94, 7.26, 22.6], [-6.54, 8.31, 23.44], [-4.94, 5.79, 24.13], [-3.29, 9.67, 25.01], [-4.86, 8.36, 25.71], [0.0, 1.47, 7.19], [1.64, 2.42, 8.14], [0.0, 3.37, 9.09], [-8.22, 10.62, 9.61], [0.0, 4.84, 10.56], [1.64, 3.89, 11.51], [0.0, 1.47, 12.03], [1.64, 2.42, 12.98], [0.0, 3.37, 13.93], [-8.22, 10.62, 14.45], [0.0, 4.84, 15.4], [1.64, 3.89, 16.34], [0.0, 1.47, 16.87], [1.64, 2.42, 17.81], [0.0, 3.37, 18.76], [-8.22, 10.62, 19.28], [0.0, 4.84, 20.23], [1.65, 3.87, 21.18], [0.0, 1.44, 21.75], [1.63, 2.43, 22.7], [-0.03, 3.48, 23.53], [-8.23, 10.59, 24.18], [0.01, -0.04, 25.15], [1.57, 3.46, 25.73], [0.0, 6.31, 7.19], [-1.64, 2.42, 8.14], [-3.29, 3.37, 9.09], [1.64, 5.78, 9.61], [-3.29, 4.84, 10.56], [-1.64, 3.89, 11.51], [0.0, 6.31, 12.03], [-1.64, 2.42, 12.98], [-3.29, 3.37, 13.93], [1.64, 5.78, 14.45], [-3.29, 4.84, 15.4], [-1.64, 3.89, 16.34], [0.0, 6.31, 16.87], [-1.64, 2.42, 17.81], [-3.29, 3.37, 18.76], [1.64, 5.78, 19.28], [-3.29, 4.84, 20.23], [-1.65, 3.86, 21.17], [0.02, 6.27, 21.75], [-1.64, 2.43, 22.68], [-3.33, 3.43, 23.52], [1.67, 5.79, 24.2], [-0.01, 4.89, 25.08], [-1.78, 3.62, 25.74], [-6.05, 8.84, 40.69], [-4.55, 9.94, 38.8], [-6.05, 8.84, 36.92], [-4.55, 9.94, 35.04], [-6.05, 8.84, 33.16], [-4.54, 9.91, 31.24], [-6.06, 8.83, 29.29], [-4.59, 10.04, 27.52], [-8.74, 9.28, 40.69], [-7.25, 10.38, 38.8], [-8.74, 9.28, 36.92], [-7.25, 10.38, 35.04], [-8.74, 9.28, 33.16], [-7.21, 10.35, 31.27], [-8.74, 9.26, 29.4], [-7.35, 10.51, 27.6], [-3.66, 5.76, 40.69], [-2.16, 6.86, 38.8], [-3.66, 5.76, 36.92], [-2.16, 6.86, 35.04], [-3.66, 5.76, 33.16], [-2.18, 6.91, 31.24], [-3.64, 5.78, 29.33], [-2.04, 6.78, 27.43], [-6.35, 6.2, 40.69], [-4.85, 7.3, 38.8], [-6.35, 6.2, 36.92], [-4.85, 7.3, 35.04], [-6.35, 6.2, 33.16], [-4.84, 7.31, 31.23], [-6.34, 6.19, 29.36], [-5.01, 7.23, 27.41], [-5.75, 11.48, 40.69], [-7.54, 7.74, 38.8], [-5.75, 11.48, 36.92], [-7.54, 7.74, 35.04], [-5.75, 11.48, 33.16], [-7.5, 7.72, 31.26], [-5.74, 11.48, 29.39], [-7.58, 7.66, 27.45], [-1.26, 2.69, 40.69], [0.23, 3.79, 38.8], [-1.26, 2.69, 36.92], [0.23, 3.79, 35.04], [-1.26, 2.69, 33.16], [0.19, 3.79, 31.3], [-1.27, 2.7, 29.37], [0.37, 3.75, 27.56], [-0.67, 7.96, 40.69], [-2.46, 4.23, 38.8], [-0.67, 7.96, 36.92], [-2.46, 4.23, 35.04], [-0.67, 7.96, 33.16], [-2.51, 4.24, 31.26], [-0.66, 7.97, 29.27], [-2.37, 4.33, 27.55], [-3.36, 8.4, 40.69], [-1.86, 9.5, 38.8], [-3.36, 8.4, 36.92], [-1.86, 9.5, 35.04], [-3.36, 8.4, 33.16], [-1.87, 9.49, 31.22], [-3.37, 8.39, 29.2], [-1.8, 9.58, 27.48], [1.73, 4.89, 40.69], [-0.07, 1.15, 38.8], [1.73, 4.89, 36.92], [-0.07, 1.15, 35.04], [1.73, 4.89, 33.16], [-0.06, 1.15, 31.3], [1.73, 4.89, 29.52], [-0.09, 1.09, 27.66], [-0.97, 5.33, 40.69], [0.53, 6.42, 38.8], [-0.97, 5.33, 36.92], [0.53, 6.42, 35.04], [-0.97, 5.33, 33.16], [0.5, 6.47, 31.28], [-0.96, 5.33, 29.43], [0.56, 6.24, 27.58], [1.43, 2.25, 40.69], [-6.95, 13.02, 38.8], [1.43, 2.25, 36.92], [-6.95, 13.02, 35.04], [1.43, 2.25, 33.16], [-6.91, 13.0, 31.3], [1.43, 2.25, 29.47], [-7.05, 13.06, 27.55]], "largest_force_eV_per_A": 0.071}, "run_times": ["structure search with the learned potential PET-MAD and D3 (208 atoms): 153 s on 16 vCPUs (AMD EPYC).", "r²SCAN+rVV10 potentials and edges of a bulk crystal in our DFT code (6 atoms): 6 s on 16 vCPUs (AMD EPYC).", "HSE06 band edges of a bulk crystal in our DFT code (6 atoms): 20 s on 16 vCPUs (Intel Xeon).", "r²SCAN+rVV10 relaxation of a slab in our DFT code, 4 runs (208 atoms): 2,093 to 3,832 s each on 60 vCPUs (AMD EPYC).", "r²SCAN+rVV10 single point of a slab in our DFT code, 2 runs (208 atoms): 1,234 to 1,403 s each on 60 vCPUs (AMD EPYC, Intel Xeon).", "r²SCAN+rVV10 relaxation of a slab in our DFT code, 3 runs (88 to 120 atoms): 118 to 871 s each on 16 vCPUs (AMD EPYC, Intel Xeon).", "r²SCAN+rVV10 single point of a slab in our DFT code, 3 runs (88 to 120 atoms): 105 to 323 s each on 16 vCPUs (AMD EPYC)."]}